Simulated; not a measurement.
{"film": "amorphous In–Zn oxide (In:Zn = 5:1)", "defect": "one added O", "series": "Added O atoms in amorphous In–Zn oxide (In:Zn = 5:1), from site to site", "method": "Plane-wave PAW DFT in our DFT code, at the one k-point (¼, ¼, ¼) and at the film's own fixed lattice. r²SCAN found the structures, with the middle of a smooth cutoff at 330 eV in the searches and then at 540 eV. HSE06, DD-PBE0 and HISS are single points at those structures, at 510 eV. DD-PBE0 has 1/ε∞ = 0.244 of exact exchange, by the film's calculated ε∞, and HISS is a double range-separated hybrid. An even number of electrons was relaxed without spin, and then tested for a lower magnetic state in r²SCAN, but in the hybrids only at a peroxide's saddles with a narrow gap. \"HSE06, relaxed\" is no single point, but has each structure converged again in HSE06. At each charge DFT relaxed starting structures about the site. Where a first round of those gave a form of the wanted sort, with an even number of electrons, a learned potential proposed more. The lowest form of that sort was taken, which needn't be the lowest in the cell. Where hops were searched, it then settled, step by step, into any lower minimum that it reaches with its charge kept, either over less than 0.2 eV or, if that minimum is no hop away, by a way no higher than its lowest hop. The film wasn't annealed about it. At −2 the added O is an oxide ion like the rest, and is taken to be the one that is left over when all O are matched to the perfect film's sites by the least movement. At 0 two O are bonded, as a peroxide. The first starts lay within about 3.5 Å of the chosen O, and were followed wherever they relaxed to. The charge −1, which has one hole within 4.2 Å of the added O, was searched from their forms. A single hole counts as trapped if two atoms have at least 0.45 of its spin in r²SCAN, by Hirshfeld's moments. r²SCAN tends to spread a hole, and to distort the film too little about it. It may find none where a hybrid would, and the hybrids' single points may bind one too weakly. That, or a missed form, would make the correlation energy U too low. So a hole was also relaxed in HSE06 directly, with the metals pushed back from one O near the defect, and the spin set there. It began from r²SCAN's lowest minimum, or from the form with no hole, and r²SCAN's starts may include its result. In \"HSE06, relaxed\", levels and comparisons between sites take the lower of the two forms, unless that hole went over 4.2 Å away. Where it's over 0.1 eV the lower, those comparisons leave out the other methods' values that involve this charge, as a film's means always do. They leave out those values in every method where HSE06's hole didn't stay at the defect, and r²SCAN's lies over 0.2 eV above one that spread or went elsewhere. A hop moves the defect by over 1.5 Å, or changes which anions are bonded to each other. It keeps its charge all the way, and in r²SCAN has a barrier back of at least 0.15 eV. Ways on which the charge leaves for a band weren't aimed at, and don't count. An oxide ion often moves by pushing on the next, so any O within 3 Å of it may make that move. But where the spare's own place moves no more than 1.5 Å, it's called a rearrangement, and isn't ranked among the ion's hops. A peroxide's paths were searched without spin, so a lower one on which its two holes part would be missed. A hop's barrier is r²SCAN's highest saddle over the start, with no zero-point energy or correction for images. Where it has several, those within 0.1 eV of that one were tested too, and some lower ones, as where its prefactor is large. So was every saddle at which a peroxide's bond is over 1.6 Å long, or shared with a third O, as the hybrids raise those. Its rate adds the waiting time over any of them that lengthens the wait by a quarter or more in some method. An untested one may still be the slowest. A rate is along that one way, and counts no time in any minimum but the start. A hop's end may fall further. A single hop may be undone, so these aren't the activation energies of diffusion. Climbing-image nudged elastic bands (NEBs) ran towards the likeliest neighbouring minima. A saddle was sought at each hump, and any that converged was relaxed down both sides, until saddles, or NEBs with no hump, joined the two ends, or a few rounds had run. The lowest hops found are given, with each sort of end in turn. Rates are from harmonic transition-state theory with quantum modes and no thermal expansion, times Skodje and Truhlar's tunnelling factor for a parabolic barrier. A prefactor is one saddle's rate divided by exp(−barrier/kT), so it includes the zero-point energy, which the barrier leaves out. Every method's rate has r²SCAN's prefactor, in which any other mode within 15 cm⁻¹ of zero counts as 15. The modes are the whole cell's, at the lower cutoff. Structures and charges are r²SCAN's. A way that was still unjoined after a few rounds of NEBs was dropped, unless those put it under every joined hop, in which case more were run. In, Ga and Zn count as bonded to O, F or N within 2.65, 2.35 and 2.5 Å, and to Cl within 0.35 more. Two anions are bonded within 2.1 Å, or 2.3 with Cl. A metal's count of O leaves out an added O₂. Its bond to O is broken or made if it passes that length by 0.15 Å on both sides.", "film's_making": "The film is modelled by 7 cubic, periodic and stoichiometric cells of 174 atoms, with no surface and no hydrogen of their own. A learned potential cooled each from a melt, at 30 K/ps from 1,900 to 700 K, at no pressure. Most compositions were cooled more slowly, but those like this one then tend to crystallise. 1 more of this film's cells was dropped for beginning to crystallise. r²SCAN relaxed the cells to zero pressure, though a cube keeps a shear stress of about 1 GPa, and aged them: it put a vacancy (neutral, and +2) or a proton at each O, or a hydride beside each metal atom, relaxed, undid that and relaxed again, and kept any form that was over 0.04 eV lower with no O–O or metal–metal bond. A wider search can still find lower ones. A sputtered or ALD film isn't made so, and its structure may differ.", "known_errors": "At 14 sites of seven such defects in two compositions, r²SCAN's search was repeated with about twice the starts and paths. Two, of F and Cl in an O's place, found lower starts and hadn't ended. Of the others' 14 lowest barriers, eight stayed within 0.05 eV, and six fell, by 3 to 23%, so a lower hop is often missed. Converged again in cells four times as large, in r²SCAN at the lower cutoff, 13 barriers moved by 0.06 eV (root mean square; 4% of their mean), and one of them by about 20%. Another, which moves 26 atoms, didn't converge there. At the same structures, 94 r²SCAN barriers, none of them O₂'s, differed in VASP by 0.05 eV (root mean square; 4% of their mean), and the oxide ion's by 9%. Against the RPA at the same structures, 131 barriers of F, Cl, N₂ and the oxide ion differed by 8% in r²SCAN, 4% in HSE06, 5% in DD-PBE0 and 14% in HISS (root mean squares, over their mean of 1.3 eV). But 31 of a peroxide were on average 5% under the RPA's in r²SCAN, and 28% over it in HSE06, 33% in DD-PBE0 and 55% in HISS. These defects' prefactors weren't tested, and nor was the harmonic approximation.", "lab_check": "We know of no measured barrier or rate that is surely this defect's, so these values are unchecked.", "cell": {"atoms": "In60 Zn12 O102", "side_Å": 13.31, "film's_density_g/cm³": 6.63}, "site": "cell 2, site 81, an O that was chosen at random, apart from its cell's others", "charges": [{"charge": "−2", "start": {"it_is": "an oxide ion", "its_anions": [{"atom": "O", "its_metals_(and_how_many_O_each_has)": "Zn at 2.14 Å (5 O), In at 2.20 Å (6 O), In at 2.23 Å (6 O), In at 2.27 Å (6 O)", "Bader_charge_e": -1.3}]}, "other_charges'_lowest_forms,_with_electrons_at_the_conduction_edge": {"0": {"away_Å": 7.2, "over_this_start,_with_that_move_but_no_barrier_eV": {"r²SCAN": 0.5, "HSE06": 0.59, "DD-PBE0": 1.15, "HISS": 1.38, "HSE06, relaxed": 0.66}}, "−1": {"away_Å": 0.1, "over_this_start,_with_that_move_but_no_barrier_eV": {"r²SCAN": 0.38, "HSE06": 1.0, "DD-PBE0": 1.29, "HISS": 1.64, "HSE06, relaxed": 0.8}}}, "search": "22 relaxations at neighbouring places, 16 NEBs and 19 saddles, some of which may be the same", "hops": [{"hop": "the spare oxide ion moves on", "the_spare's_place_moves,_whichever_O_takes_it,_by_Å": 4.78, "saddles_on_the_way": 1, "film's_change": {"furthest_move": "O by 1.63 Å", "move_over_0.5_Å": "5 O and 2 In", "bonds_broken": "5 In–O and 1 Zn–O", "bonds_made": "4 In–O and 1 Zn–O"}, "saddle": {"its_unstable_mode_moves_most": "O", "moving_O's_metals": "In at 2.00 Å (6 O), In at 2.06 Å (6 O), In at 2.64 Å (5 O)", "atoms_within_3.5_Å_of_the_moving_O_xyz": "O 0.00 0.00 0.00; In 1.25 1.54 0.28; In -1.92 -0.51 -0.56; In 1.02 -1.29 -2.07; O -0.84 -0.45 -2.58; O 2.15 -0.16 1.75; O 1.62 -2.26 -0.39; O -2.04 -1.14 1.58; In -1.51 0.69 2.53; O -0.27 3.14 0.43; O 1.15 2.34 -1.83; In 0.87 -1.55 2.69; O -2.71 1.53 0.90; O -1.73 -2.62 -0.88", "imaginary_wavenumber_cm⁻¹": 149}, "end": {"it_is": "an oxide ion", "its_anions": [{"atom": "O", "its_metals_(and_how_many_O_each_has)": "In at 2.11 Å (6 O), In at 2.14 Å (5 O), In at 2.21 Å (6 O), In at 2.35 Å (6 O)", "Bader_charge_e": -1.26}]}, "end_over_the_start_eV": {"r²SCAN": 0.72, "HSE06": 0.81, "DD-PBE0": 0.81, "HISS": 0.97, "HSE06, relaxed": 0.79}, "barrier_eV": {"r²SCAN": 0.99, "HSE06": 1.04, "DD-PBE0": 1.04, "HISS": 1.15, "HSE06, relaxed": 1.02}, "barrier's_range_across_methods": {"eV": 0.16, "percent_of_their_mean": 15}, "zero-point_change_eV": -0.03, "rates": {"100 °C": {"prefactor_THz": 89.0, "log10_of_the_rate_per_second": {"r²SCAN": 0.5, "HSE06": -0.1, "DD-PBE0": -0.1, "HISS": -1.6, "HSE06, relaxed": 0.2}, "range_in_decades": 2.2}, "250 °C": {"prefactor_THz": 86.0, "log10_of_the_rate_per_second": {"r²SCAN": 4.4, "HSE06": 3.9, "DD-PBE0": 3.9, "HISS": 2.8, "HSE06, relaxed": 4.2}, "range_in_decades": 1.5}, "400 °C": {"prefactor_THz": 85.0, "log10_of_the_rate_per_second": {"r²SCAN": 6.5, "HSE06": 6.1, "DD-PBE0": 6.1, "HISS": 5.3, "HSE06, relaxed": 6.3}, "range_in_decades": 1.2}}}, {"hop": "the spare oxide ion moves on", "the_spare's_place_moves,_whichever_O_takes_it,_by_Å": 3.67, "saddles_on_the_way": 1, "film's_change": {"furthest_move": "O by 2.42 Å", "move_over_0.5_Å": "12 O, 3 Zn and 2 In", "bonds_broken": "7 In–O and 4 Zn–O", "bonds_made": "8 In–O and 5 Zn–O"}, "saddle": {"its_unstable_mode_moves_most": "Zn", "moving_O's_metals": "Zn at 1.88 Å (3 O), In at 2.12 Å (6 O), In at 2.56 Å (5 O)", "atoms_within_3.5_Å_of_the_moving_O_xyz": "O 0.00 0.00 0.00; Zn -0.45 -1.22 1.35; In -1.40 1.41 0.75; In 2.01 0.34 -1.56; O 1.66 2.14 -0.71; O -1.42 0.12 2.54; O -1.21 0.63 -2.59; O 0.00 2.80 1.45; O 1.37 -1.43 -2.49; In 2.01 2.25 1.37; In -0.07 2.71 -1.92; O -1.08 -2.96 1.12; Zn -2.86 -0.11 -1.75", "imaginary_wavenumber_cm⁻¹": 53}, "end": {"it_is": "an oxide ion", "its_anions": [{"atom": "O", "its_metals_(and_how_many_O_each_has)": "Zn at 1.94 Å (4 O), In at 2.19 Å (5 O), In at 2.28 Å (5 O), In at 2.40 Å (6 O)", "Bader_charge_e": -1.29}]}, "end_over_the_start_eV": {"r²SCAN": 0.75, "HSE06": 0.94, "DD-PBE0": 0.93, "HISS": 1.38}, "barrier_eV": {"r²SCAN": 1.26, "HSE06": 1.31, "DD-PBE0": 1.31, "HISS": 1.59, "HSE06, relaxed": 1.31}, "barrier's_range_across_methods": {"eV": 0.33, "percent_of_their_mean": 25}, "zero-point_change_eV": -0.07, "rates": {"100 °C": {"prefactor_THz": 550.0, "log10_of_the_rate_per_second": {"r²SCAN": -2.2, "HSE06": -3.0, "DD-PBE0": -3.0, "HISS": -6.8, "HSE06, relaxed": -3.0}, "range_in_decades": 4.5}, "250 °C": {"prefactor_THz": 450.0, "log10_of_the_rate_per_second": {"r²SCAN": 2.6, "HSE06": 2.0, "DD-PBE0": 2.0, "HISS": -0.7, "HSE06, relaxed": 2.0}, "range_in_decades": 3.2}, "400 °C": {"prefactor_THz": 420.0, "log10_of_the_rate_per_second": {"r²SCAN": 5.2, "HSE06": 4.8, "DD-PBE0": 4.8, "HISS": 2.7, "HSE06, relaxed": 4.8}, "range_in_decades": 2.5}}, "notes": ["At the end, relaxing in HSE06 led to another structure, with a move of 0.9 Å, so that has no value.", "Much of the cell rearranges on the way, so its barrier and prefactor may depend strongly on the cell's size."]}], "barriers_of_the_other_hops_that_were_found,_in_r²SCAN_at_the_lower_cutoff_eV": [1.42, 1.5, 1.57, 2.08, 2.13], "notes": ["In r²SCAN, HSE06 and relaxed HSE06, another charge's lowest form lies under the top of every hop that was found, so it may sooner change its charge. Doing so in place may take more."]}, {"charge": "0", "start": {"it_is": "a peroxide ion", "bonds": ["O–O at 1.464 Å"], "its_anions": [{"atom": "O", "its_metals_(and_how_many_O_each_has)": "In at 2.11 Å (5 O), In at 2.27 Å (6 O)", "Bader_charge_e": -0.68}, {"atom": "O", "its_metals_(and_how_many_O_each_has)": "Zn at 2.15 Å (4 O), In at 2.23 Å (5 O), In at 2.23 Å (6 O)", "Bader_charge_e": -0.73}]}, "other_charges'_lowest_forms,_with_electrons_at_the_conduction_edge": {"−1": {"away_Å": 7.3, "over_this_start,_with_that_move_but_no_barrier_eV": {"r²SCAN": -0.12, "HSE06": 0.41, "DD-PBE0": 0.13, "HISS": 0.26, "HSE06, relaxed": 0.14}}, "−2": {"away_Å": 7.2, "over_this_start,_with_that_move_but_no_barrier_eV": {"r²SCAN": -0.5, "HSE06": -0.59, "DD-PBE0": -1.15, "HISS": -1.38, "HSE06, relaxed": -0.66}}}, "search": "36 relaxations at neighbouring places, 20 NEBs and 22 saddles, some of which may be the same", "hops": [{"hop": "the O–O bond passes to another pair of O", "saddles_on_the_way": 1, "film's_change": {"furthest_move": "O by 1.45 Å", "move_over_0.5_Å": "1 O", "bonds_broken": "1 In–O", "bonds_made": "1 In–O and 1 Zn–O"}, "saddle": {"its_unstable_mode_moves_most": "O", "bonds": ["O–O at 1.805 Å"], "its_anions": [{"atom": "O", "its_metals_(and_how_many_O_each_has)": "In at 2.07 Å (5 O), In at 2.23 Å (6 O), In at 2.24 Å (6 O)", "Bader_charge_e": -0.98}, {"atom": "O", "its_metals_(and_how_many_O_each_has)": "In at 2.11 Å (5 O), In at 2.18 Å (6 O)", "Bader_charge_e": -0.66}], "moving_O's_metals": "In at 2.11 Å (5 O), In at 2.18 Å (6 O)", "atoms_within_3.5_Å_of_the_moving_O_xyz": "O 0.00 0.00 0.00; O 1.53 -0.54 0.79; In -1.03 -1.83 -0.24; O -1.77 0.72 -0.95; In 1.53 1.55 0.01; O -0.21 -1.63 -2.34; O 0.63 2.20 -1.74; O 0.18 2.67 1.19; O -1.05 -1.89 1.98; In 1.03 0.14 -2.77; In 1.00 -1.01 2.73; O 2.74 0.42 -1.47; O -3.04 -1.46 0.06; O -2.30 1.15 2.23", "imaginary_wavenumber_cm⁻¹": 331}, "end": {"it_is": "a peroxide ion", "bonds": ["O–O at 1.486 Å"], "its_anions": [{"atom": "O", "its_metals_(and_how_many_O_each_has)": "In at 2.12 Å (5 O), In at 2.18 Å (6 O), In at 2.61 Å (6 O)", "Bader_charge_e": -0.71}, {"atom": "O", "its_metals_(and_how_many_O_each_has)": "In at 2.09 Å (6 O), In at 2.17 Å (6 O)", "Bader_charge_e": -0.74}]}, "end_over_the_start_eV": {"r²SCAN": 0.87, "HSE06": 0.96, "DD-PBE0": 0.96, "HISS": 1.1, "HSE06, relaxed": 0.95}, "barrier_eV": {"r²SCAN": 1.26, "HSE06": 1.69, "DD-PBE0": 1.7, "HISS": 2.09, "HSE06, relaxed": 1.69}, "barrier's_range_across_methods": {"eV": 0.83, "percent_of_their_mean": 49}, "zero-point_change_eV": -0.07, "rates": {"100 °C": {"prefactor_THz": 310.0, "log10_of_the_rate_per_second": {"r²SCAN": -2.6, "HSE06": -8.4, "DD-PBE0": -8.4, "HISS": -13.8, "HSE06, relaxed": -8.4}, "range_in_decades": 11.2}, "250 °C": {"prefactor_THz": 230.0, "log10_of_the_rate_per_second": {"r²SCAN": 2.2, "HSE06": -2.0, "DD-PBE0": -2.0, "HISS": -5.8, "HSE06, relaxed": -2.0}, "range_in_decades": 8.0}, "400 °C": {"prefactor_THz": 200.0, "log10_of_the_rate_per_second": {"r²SCAN": 4.8, "HSE06": 1.6, "DD-PBE0": 1.6, "HISS": -1.4, "HSE06, relaxed": 1.6}, "range_in_decades": 6.2}}}], "barriers_of_the_other_hops_that_were_found,_in_r²SCAN_at_the_lower_cutoff_eV": [1.6, 1.94, 1.98, 2.0, 2.08, 2.2, 2.42, 2.48], "notes": ["In r²SCAN, HSE06, DD-PBE0, HISS and relaxed HSE06, another charge's lowest form lies under the top of every hop that was found, so it may sooner change its charge in a film that has free electrons. Doing so in place may take more."]}], "note_on_the_runs": "A run of rough relaxations has up to four, with the time of all and the steps of the longest.", "run_times": ["rough r²SCAN relaxations of a search, in our DFT code, 15 runs (175 atoms): 327 to 1,137 s each on 4 vCPUs (AMD EPYC, Intel Xeon).", "rough r²SCAN bands, with their saddles and descents, in our DFT code, 36 runs (175 atoms): 189 to 4,364 s each on 4 vCPUs (AMD EPYC, AMD EPYC 9755, Intel Xeon).", "r²SCAN saddle search and single point, in our DFT code, 3 runs (175 atoms): 388 to 1,084 s each on 8 vCPUs (Intel Xeon).", "single points in HSE06, DD-PBE0, HISS, with the search for lower states, in our DFT code, 6 runs (175 atoms): 39 to 64 s each on one H100.", "HSE06 saddle search and single point, in our DFT code, 3 runs (175 atoms): 33 to 48 s each on one H100.", "r²SCAN relaxation and single point, in our DFT code, 3 runs (175 atoms): 224 to 649 s each on 8 vCPUs (AMD EPYC, Intel Xeon).", "HSE06 relaxation and single point, in our DFT code, 3 runs (175 atoms): 26 to 29 s each on one H100.", "the whole cell's rough r²SCAN force constants, by finite differences, in our DFT code, 5 runs (175 atoms): 200 to 213 s each on one H100."]}